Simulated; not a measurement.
{"formula": "SnAs4S7", "space_group": "P2_1/m", "property": "orbital make-up of the electronic states", "method": {"name": "r²SCAN+rVV10, with Löwdin's projections of the states", "program": "our DFT code", "known_error": "In our tests on 61 crystals, our DFT code and VASP agreed within 0.05 eV on a centre and 1 point on a share nine times in ten, but another choice of orbitals often changes a share by 10 to 60% of itself, and typically moves a centre by 0.1 eV, or by 0.3 for an early metal's d and 0.7 for a metal's p."}, "notes": ["Our DFT code projects the states on free atoms' orbitals, made orthogonal by Löwdin's method, and our own script averages over energy, so counts and shares are approximate.", "A shell's centre is the mean energy of the middle 80% of its filled states, over all its element's atoms, and its marks are the means around their 10% and 90% points. Its count includes its share of the bonds, so a formally empty shell has one too.", "Energies are from the valence-band top, and states are counted down to −17 eV. A shell may have gaps between its marks, so its centre is a mean and needn't be a level. Weight in a distant band can pull a mark far out, and the centre too.", "The shares of the highest filled and the lowest empty state are means over any states that are degenerate with them. Those within 0.3 eV can differ, since a flatter band nearby can outweigh that state.", "The rest of the states lies in shells that aren't named, such as most elements' outer s, or in no orbital, as between the atoms.", "These states are calculated without spin–orbit coupling, which would split Sn 5p."], "caution": "The crystal's structure or ground state is in some doubt; see the notes after the results.", "structure": {"cell": {"a": 10.969, "b": 3.619, "c": 14.017, "beta": 104.45}, "sites": [["Sn", "2e", 0.1181, 0.25, 0.2802], ["As", "2e", 0.426, 0.25, 0.8906], ["As", "2e", 0.5505, 0.25, 0.6317], ["As", "2e", 0.8319, 0.25, 0.0363], ["As", "2e", 0.8478, 0.25, 0.4785], ["S", "2e", 0.0106, 0.25, 0.6108], ["S", "2e", 0.0341, 0.25, 0.8964], ["S", "2e", 0.2656, 0.25, 0.4627], ["S", "2e", 0.3946, 0.25, 0.0432], ["S", "2e", 0.5569, 0.25, 0.3186], ["S", "2e", 0.7182, 0.25, 0.7611], ["S", "2e", 0.7389, 0.25, 0.1653]], "relaxed_in": "r²SCAN+rVV10", "starting_structure": "a guess, made by putting other elements into another crystal's structure, and relaxing or resizing it with learned potentials"}, "values": {"filled_shells": {"Sn 5s": {"electrons_per_atom": 1.8, "centre_eV": -5.78, "lower_mark_eV": -10.3, "upper_mark_eV": -0.9}, "Sn 5p": {"electrons_per_atom": 1.7, "centre_eV": null, "lower_mark_eV": null, "upper_mark_eV": -1.8}, "As 4s": {"electrons_per_atom": 1.9, "centre_eV": -10.99, "lower_mark_eV": -15.8, "upper_mark_eV": -2.8}, "As 4p": {"electrons_per_atom": 2.7, "centre_eV": null, "lower_mark_eV": null, "upper_mark_eV": -2.4}, "S 3p": {"electrons_per_atom": 4.4, "centre_eV": -3.65, "lower_mark_eV": -7.5, "upper_mark_eV": -1.5}}, "shares_within_0.3_eV_of_the_valence_band_top_percent": {"S 3p": 54, "Sn 5s": 19, "As 4p": 15, "Sn 5p": 3, "As 4s": 2, "the rest": 6}, "shares_within_0.3_eV_of_the_conduction_band_bottom_percent": {"As 4p": 56, "S 3p": 18, "As 4s": 3, "Sn 5p": 2, "Sn 5s": 1, "the rest": 19}, "shares_of_the_highest_filled_state_percent": {"S 3p": 58, "Sn 5s": 21, "As 4p": 11, "As 4s": 3, "Sn 5p": 1, "the rest": 5}, "shares_of_the_lowest_empty_state_percent": {"As 4p": 60, "S 3p": 15, "As 4s": 4, "Sn 5p": 1, "the rest": 20}}, "ground_state": {"method": "r²SCAN+rVV10", "program": "our DFT code", "energy_above_hull_meV_per_atom": 77, "magnetic_order": "none"}, "notes_on_the_results": {"notes": ["Part of Sn 5p lies far down, among the s bands, which pull its lower mark down to −14.3 eV, and can pull its centre too, which comes out at −5.32 eV, so neither is given as a value.", "Part of As 4p lies far down, among the s bands, which pull its lower mark down to −13.1 eV, and can pull its centre too, which comes out at −5.49 eV, so neither is given as a value.", "The remaining notes are on the crystal's structure and ground state.", "In r²SCAN+rVV10, a gap as narrow as this crystal's is often half the real one, or less."]}, "run_times": {"this_property": ["Our DFT code, r²SCAN+rVV10 single point with density of states (24 atoms, 72 k-points, 360-point k-mesh for the density of states): 60 s on 16 vCPUs (AMD EPYC)."]}}